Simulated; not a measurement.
{"series": "Ordered monolayers: R–SO₃H → RSO₃* + ½ H₂; bare Au(111); 4.58 molecules per nm²", "what_changes": "the tail", "about": "These values are gathered from the members' own records, and the series may have further members that aren't given here. A pair of members is compared in the methods that have both. The methods disagree on it if two put it in opposite orders, each by more than any stated margin, and it's otherwise too close to tell if one is within that margin. Signs are counted likewise. A percentage is null where the mean size is within the margin. Agreement between methods doesn't show that they're right.", "quantities": [{"quantity": "the energy of the equation, per molecule, in eV", "methods_and_checks": ["Plane-wave PAW DFT in VASP 6.6.1, at 0 K with no vibrations. rev-vdW-DF2 relaxed the structures, and r²SCAN+rVV10, optB88-vdW and BEEF-vdW are single points on those. These calculations missed our marks against measured monolayers, as their changes of work function are off by 69 to 87%, mostly too negative, and their energies are unchecked. A second, harder search of 55 random layers found a packing over 0.1 eV lower for 3 of them, by up to 0.3 eV (16%). It moved their changes of work function, which depend strongly on the packing, by about 0.14 eV (12%) on average, and by up to 1.6 eV."], "members": [{"member": "R = butyl", "rev-vdW-DF2": -0.39, "r²SCAN+rVV10": -0.58, "optB88-vdW": -0.63, "BEEF-vdW": -0.01}, {"member": "R = phenyl", "rev-vdW-DF2": -0.52, "r²SCAN+rVV10": -0.73, "optB88-vdW": -0.75, "BEEF-vdW": -0.08}, {"member": "R = octyl", "rev-vdW-DF2": -0.73, "r²SCAN+rVV10": -0.93, "optB88-vdW": -1.12, "BEEF-vdW": -0.28}, {"member": "R = dodecyl", "rev-vdW-DF2": -1.07, "r²SCAN+rVV10": -1.28, "optB88-vdW": -1.6, "BEEF-vdW": -0.54}, {"member": "R = octadecyl", "rev-vdW-DF2": -1.59, "r²SCAN+rVV10": -1.81, "optB88-vdW": -2.34, "BEEF-vdW": -0.9}], "agreement": {"margin": 0.1, "all methods": {"on_each_member's_sign": {"agree": 3, "disagree": 0, "too_close_to_tell": 2}, "on_each_pair's_order": {"agree": 9, "disagree": 0, "too_close_to_tell": 1}}, "r²SCAN+rVV10 against rev-vdW-DF2": {"on_each_member's_sign": {"agree": 5, "disagree": 0}, "on_each_pair's_order": {"agree": 10, "disagree": 0}, "mean_difference": -0.206, "mean_absolute_difference_as_percent_of_the_mean_size": 24.0, "mean_absolute_difference_in_changes_between_members_as_percent_of_their_mean_size": 2.4}, "optB88-vdW against rev-vdW-DF2": {"on_each_member's_sign": {"agree": 5, "disagree": 0}, "on_each_pair's_order": {"agree": 10, "disagree": 0}, "mean_difference": -0.428, "mean_absolute_difference_as_percent_of_the_mean_size": 49.8, "mean_absolute_difference_in_changes_between_members_as_percent_of_their_mean_size": 45.1}, "BEEF-vdW against rev-vdW-DF2": {"on_each_member's_sign": {"agree": 3, "disagree": 0, "too_close_to_tell": 2}, "on_each_pair's_order": {"agree": 9, "disagree": 0, "too_close_to_tell": 1}, "mean_difference": 0.498, "mean_absolute_difference_as_percent_of_the_mean_size": 57.9, "mean_absolute_difference_in_changes_between_members_as_percent_of_their_mean_size": 24.1}}}, {"quantity": "the change of work function, in eV", "methods_and_checks": ["Plane-wave PAW DFT in VASP 6.6.1, at 0 K with no vibrations. rev-vdW-DF2 relaxed the structures, and r²SCAN+rVV10, optB88-vdW and BEEF-vdW are single points on those. These calculations missed our marks against measured monolayers, as their changes of work function are off by 69 to 87%, mostly too negative, and their energies are unchecked. A second, harder search of 55 random layers found a packing over 0.1 eV lower for 3 of them, by up to 0.3 eV (16%). It moved their changes of work function, which depend strongly on the packing, by about 0.14 eV (12%) on average, and by up to 1.6 eV."], "members": [{"member": "R = butyl", "rev-vdW-DF2": -1.65, "r²SCAN+rVV10": -1.5, "optB88-vdW": -1.59, "BEEF-vdW": -1.37}, {"member": "R = phenyl", "rev-vdW-DF2": -1.65, "r²SCAN+rVV10": -1.52, "optB88-vdW": -1.6, "BEEF-vdW": -1.39}, {"member": "R = octyl", "rev-vdW-DF2": -1.51, "r²SCAN+rVV10": -1.36, "optB88-vdW": -1.46, "BEEF-vdW": -1.24}, {"member": "R = dodecyl", "rev-vdW-DF2": -1.46, "r²SCAN+rVV10": -1.31, "optB88-vdW": -1.42, "BEEF-vdW": -1.2}, {"member": "R = octadecyl", "rev-vdW-DF2": -1.43, "r²SCAN+rVV10": -1.3, "optB88-vdW": -1.39, "BEEF-vdW": -1.16}], "agreement": {"margin": 0.3, "all methods": {"on_each_member's_sign": {"agree": 5, "disagree": 0}, "on_each_pair's_order": {"agree": 0, "disagree": 0, "too_close_to_tell": 10}}, "r²SCAN+rVV10 against rev-vdW-DF2": {"on_each_member's_sign": {"agree": 5, "disagree": 0}, "on_each_pair's_order": {"agree": 0, "disagree": 0, "too_close_to_tell": 10}, "mean_difference": 0.142, "mean_absolute_difference_as_percent_of_the_mean_size": 9.2, "mean_absolute_difference_in_changes_between_members_as_percent_of_their_mean_size": null}, "optB88-vdW against rev-vdW-DF2": {"on_each_member's_sign": {"agree": 5, "disagree": 0}, "on_each_pair's_order": {"agree": 0, "disagree": 0, "too_close_to_tell": 10}, "mean_difference": 0.048, "mean_absolute_difference_as_percent_of_the_mean_size": 3.1, "mean_absolute_difference_in_changes_between_members_as_percent_of_their_mean_size": null}, "BEEF-vdW against rev-vdW-DF2": {"on_each_member's_sign": {"agree": 5, "disagree": 0}, "on_each_pair's_order": {"agree": 0, "disagree": 0, "too_close_to_tell": 10}, "mean_difference": 0.268, "mean_absolute_difference_as_percent_of_the_mean_size": 17.4, "mean_absolute_difference_in_changes_between_members_as_percent_of_their_mean_size": null}}}]}